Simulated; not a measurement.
{"material": "Ama2 Sr₂GeSe₄(100) on I-42m Cu₂CdSiTe₄(110)", "family": "junctions of semiconductors and insulators", "design": {"substrate": "Cu2CdSiTe4", "film": "Sr2GeSe4", "fit": 1}, "method": "One abrupt interface between two stoichiometric slabs in vacuum, at 0 K, with the film strained to the substrate. Indices are on the axes of each space group's standard setting. Each crystal was relaxed beforehand in r²SCAN+rVV10 in VASP. The learned potential PET-MAD ranked its faces and endings, and with D3 chose the arrangement, and but for magnetic metals and some other magnets set the film's thinning and inner displacements and each slab's far face, which DFT holds as they are. r²SCAN+rVV10 in our DFT code (PAW, 480 eV, dipole correction) relaxed up to 6 Å on each side of the interface, and the same atoms of each slab alone, for up to three pairs of endings. The values are those of the pair with the highest work of separation less the cost of its two cuts, which is the potential's less what the bare slabs gain in DFT. Band edges are those of the unstrained bulk crystals in HSE06, plus any spin–orbit shift from r²SCAN in VASP, lined up by the atoms' potentials in each slab's middle, and followed to the interface along any field there.", "check_against_measurements": {"summary": "The valence offsets were compared with published measurements on 103 pairs, whatever face was measured, and the conduction offsets on 40, many of them derived from measured gaps. They were 0.91 and 0.93 eV off (root mean square). Half of the valence offsets were within 0.38 eV, but 19 missed by over 1 eV, and the worst by 3.9 eV. Sorted afterwards, those with a face that is said to be made neutral by a partly filled plane, or with a warning of a field, did no better than predicting no change, and those with a gap of over 6 eV were about 1.2 eV off. The work and the dipole are unchecked. About a fifth of the library was added after this comparison: most of its magnets, ordered alloys and semimetals, every crystal of over 24 atoms, and those with Pr, Nd or a noble gas.", "properties": {"valence offset": {"bar": "missed, with a mean error in a change of 0.92 eV, against a bar of 0.35 and 1.76 for predicting no change", "least_change_taken_as_resolved": "0.95 eV"}, "conduction offset": {"bar": "missed, with a mean error in a change of 0.70 eV, against a bar of 0.35 and 1.42 for predicting no change", "least_change_taken_as_resolved": "0.95 eV"}}}, "known_limit": "Our DFT code often warns that a k-mesh, which is shifted off Γ, lacks the crystal's symmetry. For 107 bulk crystals with that warning, the HSE06 gaps were within 0.1 eV of VASP's. Its effect on the slabs is untested.", "warnings": ["Nothing tests how far the two crystals would react in time, or whether this interface could be grown. Other faces, endings or oxygen contents can give very different values."], "caution": "Some of these results are doubtful; see the notes after them.", "substrate": {"formula": "Cu2CdSiTe4", "space_group": "I-42m", "lattice_lengths_A": [6.119, 6.119, 11.788], "face": "(110)", "cells_in_the_ending": 1, "outer_planes_before_relaxing": "CuTe, CdSiTe₂ at 2.2 Å (the cut goes through a plane of Cu₂Te₂, and leaves it partly filled, with CuTe)", "on_the_relaxed_bare_face": "each element's outermost atom lies at a depth of 0.0 Å for Te, 0.8 Å for Cu, 2.1 Å for Si and 2.8 Å for Cd", "hse06_gap_eV": 1.14, "r2scan_rvv10_gap_without_spin_orbit_coupling_eV": 0.75, "spin_orbit_coupling_included": true, "bare_ionisation_energy_eV": 5.28, "bare_electron_affinity_eV": 4.14}, "film": {"formula": "Sr2GeSe4", "space_group": "Ama2", "lattice_lengths_A": [10.294, 10.559, 7.439], "face": "(100)", "cells_in_the_ending": 2, "outer_planes_before_relaxing": "Sr, Se₂ at 0.6 Å, Sr₂Ge₂Se₄ at 2.6 Å", "on_the_relaxed_bare_face": "each element's outermost atom lies at a depth of 0.0 Å for Sr, 0.3 Å for Se and 2.1 Å for Ge", "note": "The lattice lengths are the unstrained crystal's, and the bare levels the strained film's.", "hse06_gap_eV": 2.63, "r2scan_rvv10_gap_without_spin_orbit_coupling_eV": 2.13, "spin_orbit_coupling_included": true, "bare_ionisation_energy_eV": 4.97, "bare_electron_affinity_eV": 2.34}, "fit": "4 cells of Sr₂GeSe₄(100) on 3 of Cu₂CdSiTe₄(110), with [001] along [1-11], in 153.0 Å² and 256 atoms; the film is strained by +0.5% and −3.1% in the plane and +1.5% along its normal", "values": {"valence_offset_eV": -0.48, "conduction_offset_eV": 1.02, "work_of_separation_J_per_m2": 0.56, "shortest_distance_across_A": 2.31, "interface_dipole_eV": -0.79, "alignment": "straddling (type I), with the lower conduction edge in Cu₂CdSiTe₄ and the higher valence edge in Cu₂CdSiTe₄"}, "standard_errors": {}, "definitions": {"valence_offset_eV": "The film's valence edge less the substrate's.", "conduction_offset_eV": "The film's conduction edge less the substrate's.", "work_of_separation_J_per_m2": "The energy to part the interface into two relaxed slabs, with the film still strained.", "shortest_distance_across_A": "The shortest distance between an atom of the substrate and one of the film.", "interface_dipole_eV": "How far joining raises the film's levels against the substrate's, from where a common vacuum level puts them."}, "search": ["the learned potential PET-MAD, with D3's dispersion, relaxed 32 placings, and has a work of separation of 0.59 J/m² for this one", "Cu₂CdSiTe₄ ends, before relaxing and in one cell of its face, in CuTe, CdSiTe₂ at 2.2 Å (the cut goes through a plane of Cu₂Te₂, and leaves it partly filled, with CuTe)", "Sr₂GeSe₄(100) is made neutral by a partly filled outer plane, and ends, before relaxing and in 2 cells of its face, in Sr, Se₂ at 0.6 Å, Sr₂Ge₂Se₄ at 2.6 Å"], "other_endings": [], "bonding": "shortest distance across 2.31 Å (Se–Cu, the film's atom first); contacts within 1.17 times their covalent radii and 0.7 Å of both atoms' shortest: Se–Cu 2.0 per nm² at 2.31–2.34 Å, Sr–Te 3.9 per nm² at 3.29–3.87 Å", "structure": {"cell_A": [[7.312, 0.0, 0.0], [0.74, 20.928, 0.0], [0.0, 0.0, 60.48]], "symbols": "Cu Te Cd Si Te Te Te Cu Cu Te Cd Si Te Te Te Cu Cu Te Cd Si Te Te Te Cu Cu Te Cd Si Te Te Te Cu Cu Te Cd Si Te Te Te Cu Cu Te Cd Si Te Te Te Cu Cu Te Cd Si Te Te Te Cu Cu Te Cd Si Te Te Te Cu Cu Te Cd Si Te Te Te Cu Cu Te Cd Si Te Te Te Cu Cu Te Cd Si Te Te Te Cu Cu Te Cd Si Te Te Te Cu Cu Te Cd Si Te Te Te Cu Cu Te Cd Si Te Te Te Cu Cu Te Cd Si Te Te Te Cu Cu Te Cd Si Te Te Te Cu Cu Te Cd Si Te Te Te Cu Cu Te Cd Si Te Te Te Cu Sr Se Se Sr Ge Se Se Sr Ge Se Se Se Se Sr Sr Se Se Sr Ge Se Se Sr Ge Se Se Se Se Sr Sr Se Se Sr Ge Se Se Sr Ge Se Se Se Se Sr Sr Se Se Sr Ge Se Se Sr Ge Se Se Se Se Sr Sr Se Se Sr Ge Se Se Sr Ge Se Se Se Se Sr Sr Se Se Sr Ge Se Se Sr Ge Se Se Se Se Sr Sr Se Se Sr Ge Se Se Sr Ge Se Se Se Se Sr Sr Se Se Sr Ge Se Se Sr Ge Se Se Se Se Sr", "substrate_atoms": 144, "positions_from_the_learned_potential_A": [[4.3, 0.52, 7.44], [6.52, 0.99, 6.62], [3.1, 3.41, 9.44], [7.3, 0.01, 8.74], [2.47, 0.71, 9.02], [5.47, 4.47, 8.57], [6.12, 0.95, 10.82], [6.07, 3.55, 10.89], [4.52, 20.91, 11.11], [1.24, 4.43, 11.24], [7.31, 0.0, 13.2], [2.56, 3.49, 13.2], [5.02, 4.15, 13.2], [2.67, 0.94, 13.2], [1.28, 4.43, 15.19], [3.66, 0.0, 15.36], [6.22, 3.49, 15.36], [6.03, 0.94, 15.54], [2.56, 3.49, 17.53], [7.31, 0.0, 17.53], [2.46, 0.66, 17.53], [5.23, 4.43, 17.53], [6.03, 0.94, 19.51], [6.22, 3.49, 19.69], [3.66, 0.0, 19.69], [1.28, 4.43, 19.87], [7.31, 0.0, 21.85], [2.56, 3.49, 21.85], [5.02, 4.15, 21.85], [2.67, 0.94, 21.85], [1.28, 4.43, 23.84], [3.66, 0.0, 24.02], [6.22, 3.49, 24.02], [6.03, 0.94, 24.19], [2.56, 3.49, 26.18], [7.31, 0.0, 26.18], [2.46, 0.66, 26.18], [5.23, 4.43, 26.18], [6.01, 0.94, 28.17], [6.12, 3.53, 28.4], [3.53, 0.07, 28.47], [1.2, 4.43, 28.51], [1.24, 20.66, 29.91], [2.3, 3.55, 30.63], [4.82, 4.2, 30.51], [2.79, 1.02, 30.75], [1.05, 4.42, 32.61], [6.0, 3.64, 32.68], [2.11, 7.5, 7.44], [4.33, 7.97, 6.62], [0.91, 10.38, 9.44], [5.11, 6.98, 8.74], [0.28, 7.69, 9.02], [3.28, 11.44, 8.57], [3.93, 7.93, 10.82], [3.88, 10.53, 10.89], [1.59, 6.96, 11.11], [6.37, 11.4, 11.24], [5.12, 6.98, 13.2], [7.68, 10.46, 13.2], [2.83, 11.12, 13.2], [0.48, 7.92, 13.2], [6.4, 11.41, 15.19], [1.47, 6.98, 15.36], [4.03, 10.46, 15.36], [3.84, 7.92, 15.54], [7.68, 10.46, 17.53], [5.12, 6.98, 17.53], [7.58, 7.64, 17.53], [3.04, 11.41, 17.53], [3.84, 7.92, 19.51], [4.03, 10.46, 19.69], [1.47, 6.98, 19.69], [6.4, 11.41, 19.87], [5.12, 6.98, 21.85], [7.68, 10.46, 21.85], [2.83, 11.12, 21.85], [0.48, 7.92, 21.85], [6.4, 11.41, 23.84], [1.47, 6.98, 24.02], [4.03, 10.46, 24.02], [3.84, 7.92, 24.19], [7.68, 10.46, 26.18], [5.12, 6.98, 26.18], [7.58, 7.64, 26.18], [3.04, 11.41, 26.18], [3.81, 7.89, 28.13], [4.21, 10.43, 28.27], [1.27, 7.04, 28.5], [6.58, 11.41, 28.56], [5.67, 6.83, 29.92], [0.65, 10.56, 30.55], [3.2, 10.92, 30.56], [0.69, 8.01, 30.81], [7.49, 11.95, 32.57], [5.48, 13.46, 32.57], [7.23, 14.47, 7.44], [2.14, 14.94, 6.62], [6.03, 17.36, 9.44], [2.92, 13.96, 8.74], [5.4, 14.66, 9.02], [1.09, 18.42, 8.57], [1.74, 14.9, 10.82], [1.69, 17.5, 10.89], [6.71, 13.93, 11.11], [4.18, 18.38, 11.24], [2.93, 13.95, 13.2], [5.49, 17.44, 13.2], [7.95, 18.1, 13.2], [5.6, 14.9, 13.2], [4.21, 18.38, 15.19], [6.59, 13.95, 15.36], [1.84, 17.44, 15.36], [1.65, 14.89, 15.54], [5.49, 17.44, 17.53], [2.93, 13.95, 17.53], [5.39, 14.61, 17.53], [0.85, 18.38, 17.53], [1.65, 14.89, 19.51], [1.84, 17.44, 19.69], [6.59, 13.95, 19.69], [4.21, 18.38, 19.87], [2.93, 13.95, 21.85], [5.49, 17.44, 21.85], [7.95, 18.1, 21.85], [5.6, 14.9, 21.85], [4.21, 18.38, 23.84], [6.59, 13.95, 24.02], [1.84, 17.44, 24.02], [1.65, 14.89, 24.19], [5.49, 17.44, 26.18], [2.93, 13.95, 26.18], [5.39, 14.61, 26.18], [0.85, 18.38, 26.18], [1.71, 14.86, 28.2], [1.86, 17.43, 28.33], [6.6, 13.96, 28.35], [4.21, 18.42, 28.52], [3.45, 13.63, 30.03], [5.4, 17.51, 30.57], [7.93, 18.01, 30.48], [5.82, 14.99, 30.57], [4.33, 18.12, 32.73], [1.85, 18.28, 32.66], [1.44, 16.09, 53.86], [3.64, 18.21, 53.51], [7.37, 2.72, 53.68], [5.17, 3.21, 51.61], [5.24, 18.27, 51.77], [2.57, 4.64, 51.62], [6.84, 16.54, 51.65], [1.93, 19.56, 51.25], [1.37, 2.59, 51.72], [6.49, 20.22, 52.1], [3.03, 0.97, 51.87], [4.16, 18.24, 49.66], [7.38, 2.33, 49.73], [1.47, 15.87, 49.12], [4.71, 0.15, 49.22], [3.59, 3.15, 48.51], [7.8, 18.84, 48.51], [5.57, 17.9, 46.54], [4.9, 3.11, 46.54], [2.86, 16.69, 46.54], [6.67, 4.69, 46.54], [1.36, 2.2, 46.54], [1.8, 18.81, 46.54], [5.96, 0.99, 46.54], [3.56, 20.39, 46.54], [3.59, 3.15, 44.58], [7.8, 18.84, 44.58], [1.5, 15.87, 43.94], [4.6, 0.17, 43.94], [4.15, 18.15, 43.29], [7.26, 2.46, 43.29], [5.1, 3.42, 41.32], [5.47, 18.22, 41.32], [2.42, 4.61, 41.32], [7.15, 16.6, 41.32], [2.0, 19.12, 41.32], [1.26, 2.53, 41.32], [6.63, 20.3, 41.32], [2.94, 0.91, 41.32], [4.15, 18.15, 39.35], [7.25, 2.45, 39.35], [1.57, 15.89, 38.63], [4.68, 0.19, 38.65], [3.58, 3.07, 37.98], [7.86, 18.86, 38.12], [5.57, 17.76, 36.26], [5.19, 3.06, 36.25], [2.8, 16.72, 35.93], [6.76, 4.76, 36.23], [1.57, 2.67, 35.62], [1.87, 18.85, 36.16], [6.34, 1.02, 36.15], [3.62, 20.48, 36.07], [4.19, 3.2, 34.1], [7.7, 19.03, 34.3], [4.72, 0.2, 33.67], [1.07, 5.63, 53.86], [3.27, 7.74, 53.51], [7.74, 13.18, 53.68], [5.54, 13.67, 51.61], [4.87, 7.8, 51.77], [2.94, 15.1, 51.62], [6.47, 6.07, 51.65], [1.56, 9.1, 51.25], [1.74, 13.05, 51.72], [6.12, 9.75, 52.1], [3.4, 11.44, 51.87], [3.79, 7.77, 49.66], [7.75, 12.79, 49.73], [1.1, 5.4, 49.12], [5.08, 10.62, 49.22], [3.96, 13.61, 48.51], [7.43, 8.38, 48.51], [5.2, 7.43, 46.54], [5.27, 13.57, 46.54], [2.49, 6.23, 46.54], [7.04, 15.16, 46.54], [1.73, 12.66, 46.54], [1.43, 8.34, 46.54], [6.33, 11.46, 46.54], [3.19, 9.93, 46.54], [3.96, 13.61, 44.58], [7.43, 8.38, 44.58], [1.13, 5.41, 43.94], [4.97, 10.64, 43.94], [3.78, 7.69, 43.29], [7.63, 12.92, 43.29], [5.47, 13.89, 41.32], [5.1, 7.76, 41.32], [2.79, 15.07, 41.32], [6.78, 6.14, 41.32], [1.63, 8.65, 41.32], [1.63, 12.99, 41.32], [6.26, 9.84, 41.32], [3.31, 11.37, 41.32], [3.78, 7.69, 39.35], [7.62, 12.92, 39.35], [1.27, 5.42, 38.65], [4.92, 10.64, 38.7], [3.94, 13.62, 38.09], [7.48, 8.35, 38.18], [5.08, 7.25, 36.56], [5.28, 13.54, 36.15], [2.41, 6.17, 35.83], [7.04, 15.09, 35.99], [1.67, 12.64, 36.21], [1.22, 8.19, 36.06], [6.29, 11.4, 36.15], [2.98, 9.82, 36.07], [3.85, 13.56, 34.22], [6.93, 8.24, 34.35], [4.81, 10.45, 33.71]], "relaxed_positions_A": [[4.3, 0.52, 7.44], [6.52, 0.99, 6.62], [3.1, 3.41, 9.44], [7.3, 0.01, 8.74], [2.47, 0.71, 9.02], [5.47, 4.47, 8.57], [6.12, 0.95, 10.82], [6.07, 3.55, 10.89], [4.52, 20.91, 11.11], [1.24, 4.43, 11.24], [7.31, 0.0, 13.2], [2.56, 3.49, 13.2], [5.02, 4.15, 13.2], [2.67, 0.94, 13.2], [1.28, 4.43, 15.19], [3.66, 0.0, 15.36], [6.22, 3.49, 15.36], [6.03, 0.94, 15.54], [2.56, 3.49, 17.53], [7.31, 0.0, 17.53], [2.46, 0.66, 17.53], [5.23, 4.43, 17.53], [6.03, 0.94, 19.51], [6.22, 3.49, 19.69], [3.66, 0.0, 19.69], [1.28, 4.43, 19.87], [7.31, 0.0, 21.85], [2.56, 3.49, 21.85], [5.02, 4.15, 21.85], [2.67, 0.94, 21.85], [1.28, 4.43, 23.84], [3.66, 0.0, 24.02], [6.22, 3.49, 24.02], [6.03, 0.94, 24.19], [2.56, 3.49, 26.18], [7.31, 0.0, 26.18], [2.46, 0.66, 26.18], [5.23, 4.43, 26.18], [5.99, 0.95, 28.16], [6.11, 3.53, 28.4], [3.54, 0.07, 28.46], [1.19, 4.43, 28.5], [1.21, 20.68, 29.94], [2.28, 3.56, 30.62], [4.81, 4.22, 30.5], [2.77, 1.02, 30.74], [1.04, 4.4, 32.6], [5.97, 3.66, 32.67], [2.11, 7.5, 7.44], [4.33, 7.97, 6.62], [0.91, 10.38, 9.44], [5.11, 6.98, 8.74], [0.28, 7.69, 9.02], [3.28, 11.44, 8.57], [3.93, 7.93, 10.82], [3.88, 10.53, 10.89], [1.59, 6.96, 11.11], [6.37, 11.4, 11.24], [5.12, 6.98, 13.2], [7.68, 10.46, 13.2], [2.83, 11.12, 13.2], [0.48, 7.92, 13.2], [6.4, 11.41, 15.19], [1.47, 6.98, 15.36], [4.03, 10.46, 15.36], [3.84, 7.92, 15.54], [7.68, 10.46, 17.53], [5.12, 6.98, 17.53], [7.58, 7.64, 17.53], [3.04, 11.41, 17.53], [3.84, 7.92, 19.51], [4.03, 10.46, 19.69], [1.47, 6.98, 19.69], [6.4, 11.41, 19.87], [5.12, 6.98, 21.85], [7.68, 10.46, 21.85], [2.83, 11.12, 21.85], [0.48, 7.92, 21.85], [6.4, 11.41, 23.84], [1.47, 6.98, 24.02], [4.03, 10.46, 24.02], [3.84, 7.92, 24.19], [7.68, 10.46, 26.18], [5.12, 6.98, 26.18], [7.58, 7.64, 26.18], [3.04, 11.41, 26.18], [3.8, 7.89, 28.13], [4.19, 10.42, 28.26], [1.29, 7.04, 28.49], [6.56, 11.41, 28.54], [5.65, 6.84, 29.95], [0.64, 10.59, 30.53], [3.18, 10.94, 30.54], [0.68, 8.02, 30.79], [7.44, 11.97, 32.52], [5.41, 13.48, 32.53], [7.23, 14.47, 7.44], [2.14, 14.94, 6.62], [6.03, 17.36, 9.44], [2.92, 13.96, 8.74], [5.4, 14.66, 9.02], [1.09, 18.42, 8.57], [1.74, 14.9, 10.82], [1.69, 17.5, 10.89], [6.71, 13.93, 11.11], [4.18, 18.38, 11.24], [2.93, 13.95, 13.2], [5.49, 17.44, 13.2], [7.95, 18.1, 13.2], [5.6, 14.9, 13.2], [4.21, 18.38, 15.19], [6.59, 13.95, 15.36], [1.84, 17.44, 15.36], [1.65, 14.89, 15.54], [5.49, 17.44, 17.53], [2.93, 13.95, 17.53], [5.39, 14.61, 17.53], [0.85, 18.38, 17.53], [1.65, 14.89, 19.51], [1.84, 17.44, 19.69], [6.59, 13.95, 19.69], [4.21, 18.38, 19.87], [2.93, 13.95, 21.85], [5.49, 17.44, 21.85], [7.95, 18.1, 21.85], [5.6, 14.9, 21.85], [4.21, 18.38, 23.84], [6.59, 13.95, 24.02], [1.84, 17.44, 24.02], [1.65, 14.89, 24.19], [5.49, 17.44, 26.18], [2.93, 13.95, 26.18], [5.39, 14.61, 26.18], [0.85, 18.38, 26.18], [1.7, 14.86, 28.2], [1.86, 17.41, 28.32], [6.59, 13.95, 28.34], [4.19, 18.42, 28.51], [3.42, 13.65, 30.09], [5.38, 17.52, 30.57], [7.92, 18.03, 30.46], [5.81, 14.99, 30.55], [4.3, 18.14, 32.71], [1.81, 18.27, 32.62], [1.46, 16.1, 53.86], [3.66, 18.21, 53.51], [7.39, 2.72, 53.69], [5.19, 3.22, 51.62], [5.26, 18.27, 51.78], [2.59, 4.65, 51.63], [6.86, 16.54, 51.66], [1.95, 19.57, 51.25], [1.39, 2.59, 51.73], [6.51, 20.22, 52.11], [3.05, 0.98, 51.88], [4.18, 18.24, 49.67], [7.39, 2.33, 49.74], [1.49, 15.87, 49.13], [4.73, 0.16, 49.23], [3.61, 3.15, 48.52], [7.82, 18.85, 48.52], [5.59, 17.9, 46.55], [4.92, 3.12, 46.55], [2.88, 16.69, 46.55], [6.68, 4.7, 46.55], [1.38, 2.21, 46.55], [1.82, 18.81, 46.55], [5.98, 1.0, 46.55], [3.58, 20.39, 46.55], [3.61, 3.15, 44.59], [7.82, 18.85, 44.59], [1.52, 15.88, 43.95], [4.62, 0.18, 43.95], [4.17, 18.16, 43.3], [7.28, 2.46, 43.3], [5.12, 3.43, 41.33], [5.49, 18.23, 41.33], [2.44, 4.61, 41.33], [7.17, 16.61, 41.33], [2.02, 19.12, 41.33], [1.28, 2.53, 41.33], [6.65, 20.31, 41.33], [2.96, 0.91, 41.33], [4.17, 18.16, 39.36], [7.27, 2.46, 39.36], [1.58, 15.89, 38.64], [4.7, 0.2, 38.67], [3.6, 3.08, 38.0], [7.89, 18.87, 38.14], [5.57, 17.76, 36.35], [5.2, 3.05, 36.26], [2.81, 16.7, 35.92], [6.77, 4.75, 36.22], [1.58, 2.65, 35.67], [1.89, 18.83, 36.17], [6.35, 1.0, 36.17], [3.64, 20.47, 36.07], [4.19, 3.18, 34.1], [7.71, 18.99, 34.31], [4.77, 0.19, 33.7], [1.09, 5.63, 53.86], [3.29, 7.75, 53.51], [7.76, 13.19, 53.69], [5.56, 13.68, 51.62], [4.89, 7.81, 51.78], [2.96, 15.11, 51.63], [6.49, 6.08, 51.66], [1.58, 9.1, 51.25], [1.76, 13.06, 51.73], [6.14, 9.76, 52.11], [3.42, 11.44, 51.88], [3.81, 7.78, 49.67], [7.76, 12.8, 49.74], [1.12, 5.41, 49.13], [5.1, 10.62, 49.23], [3.98, 13.62, 48.52], [7.45, 8.38, 48.52], [5.22, 7.44, 46.55], [5.29, 13.58, 46.55], [2.51, 6.23, 46.55], [7.06, 15.16, 46.55], [1.75, 12.67, 46.55], [1.45, 8.35, 46.55], [6.35, 11.46, 46.55], [3.21, 9.93, 46.55], [3.98, 13.62, 44.59], [7.45, 8.38, 44.59], [1.15, 5.41, 43.95], [4.99, 10.64, 43.95], [3.8, 7.69, 43.3], [7.65, 12.93, 43.3], [5.49, 13.89, 41.33], [5.12, 7.77, 41.33], [2.81, 15.08, 41.33], [6.8, 6.14, 41.33], [1.65, 8.66, 41.33], [1.65, 13.0, 41.33], [6.28, 9.84, 41.33], [3.33, 11.38, 41.33], [3.8, 7.69, 39.36], [7.64, 12.92, 39.36], [1.27, 5.41, 38.66], [4.95, 10.63, 38.72], [3.97, 13.63, 38.11], [7.48, 8.35, 38.19], [5.08, 7.26, 36.56], [5.3, 13.53, 36.16], [2.42, 6.16, 35.83], [7.05, 15.09, 35.97], [1.68, 12.65, 36.27], [1.22, 8.18, 36.07], [6.31, 11.39, 36.14], [2.99, 9.82, 36.09], [3.84, 13.54, 34.23], [6.93, 8.25, 34.34], [4.8, 10.45, 33.74]], "largest_force_eV_per_A": 0.04}, "notes_on_the_results": {"warnings": ["Cu₂CdSiTe₄'s bare levels, and so the dipole, are those of its partly filled plane, and may be far from a real surface's. So may the line-up, where the crystals hardly bond.", "Sr₂GeSe₄'s bare levels, and so the dipole, are those of its partly filled plane, and may be far from a real surface's. So may the line-up, where the crystals hardly bond.", "The joined cell has rearranged, moving an atom of Cu in Cu₂CdSiTe₄ by 3.3 Å, and another search could end elsewhere."]}, "run_times": ["structure search with the learned potential PET-MAD and D3 (256 atoms): 533 s on 16 vCPUs (AMD EPYC).", "r²SCAN+rVV10 potentials and edges of a bulk crystal in our DFT code, 2 runs (8 to 14 atoms): 8 to 10 s each on 16 vCPUs (AMD EPYC).", "HSE06 band edges of a bulk crystal in our DFT code, 2 runs (8 to 14 atoms): 15 to 34 s each on 16 vCPUs (AMD EPYC).", "r²SCAN+rVV10 relaxation of a slab in our DFT code (256 atoms): 934 s on 60 vCPUs (Intel Xeon).", "r²SCAN+rVV10 single point of a slab in our DFT code (256 atoms): 913 s on 60 vCPUs (Intel Xeon).", "r²SCAN+rVV10 relaxation of a slab in our DFT code, 2 runs (112 to 144 atoms): 595 to 643 s each on 16 vCPUs (Intel Xeon).", "r²SCAN+rVV10 single point of a slab in our DFT code, 2 runs (112 to 144 atoms): 463 to 504 s each on 16 vCPUs (Intel Xeon).", "r²SCAN+rVV10 relaxation of a slab in our DFT code, with no result as it stopped with an error, 2 runs: 468 to 574 s each on 16 vCPUs (Intel Xeon)."]}